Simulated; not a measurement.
{"series": "Ordered monolayers: R = dodecyl; R–C≡CH → RCC* + ½ H₂", "what_changes": "the face", "about": "These values are gathered from the members' own records, and the series may have further members that aren't given here. A pair of members is compared in the methods that have both. The methods disagree on it if two put it in opposite orders, each by more than any stated margin, and it's otherwise too close to tell if one is within that margin. Signs are counted likewise. A percentage is null where the mean size is within the margin. Agreement between methods doesn't show that they're right.", "quantities": [{"quantity": "the energy of the equation, per molecule, in eV", "methods_and_checks": ["Plane-wave PAW DFT in VASP 6.6.1, at 0 K with no vibrations. rev-vdW-DF2 relaxed the structures, and r²SCAN+rVV10, optB88-vdW and BEEF-vdW are single points on those. Each member's value is that of its density nearest to close packing, of up to three, leaving out any so crowded that a sparser layer is over 0.1 eV lower per molecule and lower even per area, and if possible any with an unbound molecule. Its note gives that density, which also moves its values. These calculations missed our marks against measured monolayers, as their changes of work function are off by 69 to 87%, mostly too negative, and their energies are unchecked. A second, harder search of 55 random layers found a packing over 0.1 eV lower for 3 of them, by up to 0.3 eV (16%). It moved their changes of work function, which depend strongly on the packing, by about 0.14 eV (12%) on average, and by up to 1.6 eV."], "members": [{"member": "bare Ag(111)", "note": "At 4.63 molecules per nm².", "rev-vdW-DF2": -1.02, "r²SCAN+rVV10": -1.2, "optB88-vdW": -1.43, "BEEF-vdW": -0.41}, {"member": "bare Al(111)", "note": "At 4.84 molecules per nm². This slab is thin: in single points with six more planes, three layers bound 0.05 to 0.14 eV (3 to 4%) more weakly, and their changes of work function were up to 0.1 eV (8%) more negative.", "rev-vdW-DF2": -1.41, "r²SCAN+rVV10": -1.39, "optB88-vdW": -1.88, "BEEF-vdW": -0.97}, {"member": "bare Au(111)", "note": "At 4.58 molecules per nm².", "rev-vdW-DF2": -0.74, "r²SCAN+rVV10": -0.83, "optB88-vdW": -1.09, "BEEF-vdW": -0.01}, {"member": "bare Co(0001)", "note": "At 4.76 molecules per nm².", "rev-vdW-DF2": -3.0, "r²SCAN+rVV10": -2.9, "optB88-vdW": -3.21, "BEEF-vdW": -2.09}, {"member": "bare Cu(100)", "note": "At 4.51 molecules per nm².", "rev-vdW-DF2": -1.96, "r²SCAN+rVV10": -2.3, "optB88-vdW": -2.27, "BEEF-vdW": -1.25}, {"member": "bare Cu(111)", "note": "At 4.55 molecules per nm².", "rev-vdW-DF2": -1.62, "r²SCAN+rVV10": -1.89, "optB88-vdW": -2.01, "BEEF-vdW": -1.01}, {"member": "bare Mo(110)", "note": "At 4.77 molecules per nm².", "rev-vdW-DF2": -4.3, "r²SCAN+rVV10": -4.57, "optB88-vdW": -4.53, "BEEF-vdW": -3.67}, {"member": "bare Ni(111)", "note": "At 4.81 molecules per nm².", "rev-vdW-DF2": -2.77, "r²SCAN+rVV10": -2.9, "optB88-vdW": -3.01, "BEEF-vdW": -1.87}, {"member": "bare NiAl(110)", "note": "At 4.33 molecules per nm².", "rev-vdW-DF2": -2.22, "r²SCAN+rVV10": -2.44, "optB88-vdW": -2.48, "BEEF-vdW": -1.66}, {"member": "bare Pt(111)", "note": "At 5.00 molecules per nm².", "rev-vdW-DF2": -2.2, "r²SCAN+rVV10": -2.48, "optB88-vdW": -2.47, "BEEF-vdW": -1.3}, {"member": "bare Rh(111)", "note": "At 4.60 molecules per nm².", "rev-vdW-DF2": -2.96, "r²SCAN+rVV10": -3.19, "optB88-vdW": -3.21, "BEEF-vdW": -2.22}, {"member": "bare Ru(0001)", "note": "At 4.54 molecules per nm².", "rev-vdW-DF2": -3.43, "r²SCAN+rVV10": -3.62, "optB88-vdW": -3.61, "BEEF-vdW": -2.71}, {"member": "bare RuAl(110)", "note": "At 5.32 molecules per nm².", "rev-vdW-DF2": -2.93, "r²SCAN+rVV10": -3.13, "optB88-vdW": -3.19, "BEEF-vdW": -2.13}, {"member": "bare Ta(110)", "note": "At 4.35 molecules per nm².", "rev-vdW-DF2": -4.86, "r²SCAN+rVV10": -5.26, "optB88-vdW": -5.09, "BEEF-vdW": -4.41}, {"member": "bare TiN(100)", "note": "At 4.48 molecules per nm².", "rev-vdW-DF2": -1.26, "r²SCAN+rVV10": -1.45, "optB88-vdW": -1.78, "BEEF-vdW": -1.09}, {"member": "bare W(110)", "note": "At 4.72 molecules per nm².", "rev-vdW-DF2": -4.63, "r²SCAN+rVV10": -4.96, "optB88-vdW": -4.82, "BEEF-vdW": -4.01}], "agreement": {"margin": 0.1, "all methods": {"on_each_member's_sign": {"agree": 15, "disagree": 0, "too_close_to_tell": 1}, "on_each_pair's_order": {"agree": 111, "disagree": 1, "too_close_to_tell": 8}}, "r²SCAN+rVV10 against rev-vdW-DF2": {"on_each_member's_sign": {"agree": 16, "disagree": 0}, "on_each_pair's_order": {"agree": 114, "disagree": 0, "too_close_to_tell": 6}, "mean_difference": -0.2, "mean_absolute_difference_as_percent_of_the_mean_size": 8.3, "mean_absolute_difference_in_changes_between_members_as_percent_of_their_mean_size": 9.8}, "optB88-vdW against rev-vdW-DF2": {"on_each_member's_sign": {"agree": 16, "disagree": 0}, "on_each_pair's_order": {"agree": 115, "disagree": 0, "too_close_to_tell": 5}, "mean_difference": -0.298, "mean_absolute_difference_as_percent_of_the_mean_size": 11.5, "mean_absolute_difference_in_changes_between_members_as_percent_of_their_mean_size": 7.7}, "BEEF-vdW against rev-vdW-DF2": {"on_each_member's_sign": {"agree": 15, "disagree": 0, "too_close_to_tell": 1}, "on_each_pair's_order": {"agree": 112, "disagree": 1, "too_close_to_tell": 7}, "mean_difference": 0.656, "mean_absolute_difference_as_percent_of_the_mean_size": 25.4, "mean_absolute_difference_in_changes_between_members_as_percent_of_their_mean_size": 14.7}}}, {"quantity": "the change of work function, in eV", "methods_and_checks": ["Plane-wave PAW DFT in VASP 6.6.1, at 0 K with no vibrations. rev-vdW-DF2 relaxed the structures, and r²SCAN+rVV10, optB88-vdW and BEEF-vdW are single points on those. Each member's value is that of its density nearest to close packing, of up to three, leaving out any so crowded that a sparser layer is over 0.1 eV lower per molecule and lower even per area, and if possible any with an unbound molecule. Its note gives that density, which also moves its values. These calculations missed our marks against measured monolayers, as their changes of work function are off by 69 to 87%, mostly too negative, and their energies are unchecked. A second, harder search of 55 random layers found a packing over 0.1 eV lower for 3 of them, by up to 0.3 eV (16%). It moved their changes of work function, which depend strongly on the packing, by about 0.14 eV (12%) on average, and by up to 1.6 eV."], "members": [{"member": "bare Ag(111)", "note": "At 4.63 molecules per nm².", "rev-vdW-DF2": -1.59, "r²SCAN+rVV10": -1.59, "optB88-vdW": -1.59, "BEEF-vdW": -1.41}, {"member": "bare Al(111)", "note": "At 4.84 molecules per nm². This slab is thin: in single points with six more planes, three layers bound 0.05 to 0.14 eV (3 to 4%) more weakly, and their changes of work function were up to 0.1 eV (8%) more negative.", "rev-vdW-DF2": -1.45, "r²SCAN+rVV10": -1.57, "optB88-vdW": -1.38, "BEEF-vdW": -1.38}, {"member": "bare Au(111)", "note": "At 4.58 molecules per nm².", "rev-vdW-DF2": -2.21, "r²SCAN+rVV10": -2.18, "optB88-vdW": -2.16, "BEEF-vdW": -2.03}, {"member": "bare Co(0001)", "note": "At 4.76 molecules per nm².", "rev-vdW-DF2": -1.4, "r²SCAN+rVV10": -1.48, "optB88-vdW": -1.34, "BEEF-vdW": -1.22}, {"member": "bare Cu(100)", "note": "At 4.51 molecules per nm².", "rev-vdW-DF2": -1.74, "r²SCAN+rVV10": -1.79, "optB88-vdW": -1.71, "BEEF-vdW": -1.62}, {"member": "bare Cu(111)", "note": "At 4.55 molecules per nm².", "rev-vdW-DF2": -2.02, "r²SCAN+rVV10": -2.11, "optB88-vdW": -1.95, "BEEF-vdW": -1.88}, {"member": "bare Mo(110)", "note": "At 4.77 molecules per nm².", "rev-vdW-DF2": -0.86, "r²SCAN+rVV10": -0.88, "optB88-vdW": -0.81, "BEEF-vdW": -0.7}, {"member": "bare Ni(111)", "note": "At 4.81 molecules per nm².", "rev-vdW-DF2": -1.51, "r²SCAN+rVV10": -1.25, "optB88-vdW": -1.46, "BEEF-vdW": -1.3}, {"member": "bare NiAl(110)", "note": "At 4.33 molecules per nm².", "rev-vdW-DF2": -1.38, "r²SCAN+rVV10": -1.5, "optB88-vdW": -1.34, "BEEF-vdW": -1.31}, {"member": "bare Pt(111)", "note": "At 5.00 molecules per nm².", "rev-vdW-DF2": -2.04, "r²SCAN+rVV10": -2.05, "optB88-vdW": -2.01, "BEEF-vdW": -1.9}, {"member": "bare Rh(111)", "note": "At 4.60 molecules per nm².", "rev-vdW-DF2": -1.46, "r²SCAN+rVV10": -1.41, "optB88-vdW": -1.43, "BEEF-vdW": -1.29}, {"member": "bare Ru(0001)", "note": "At 4.54 molecules per nm².", "rev-vdW-DF2": -1.42, "r²SCAN+rVV10": -1.42, "optB88-vdW": -1.38, "BEEF-vdW": -1.25}, {"member": "bare RuAl(110)", "note": "At 5.32 molecules per nm².", "rev-vdW-DF2": -1.26, "r²SCAN+rVV10": -1.3, "optB88-vdW": -1.2, "BEEF-vdW": -1.14}, {"member": "bare Ta(110)", "note": "At 4.35 molecules per nm².", "rev-vdW-DF2": -0.94, "r²SCAN+rVV10": -1.06, "optB88-vdW": -0.89, "BEEF-vdW": -0.85}, {"member": "bare TiN(100)", "note": "At 4.48 molecules per nm².", "rev-vdW-DF2": 0.65, "r²SCAN+rVV10": 0.82, "optB88-vdW": 0.7, "BEEF-vdW": 0.8}, {"member": "bare W(110)", "note": "At 4.72 molecules per nm².", "rev-vdW-DF2": -1.13, "r²SCAN+rVV10": -1.25, "optB88-vdW": -1.07, "BEEF-vdW": -1.03}], "agreement": {"margin": 0.3, "all methods": {"on_each_member's_sign": {"agree": 16, "disagree": 0}, "on_each_pair's_order": {"agree": 71, "disagree": 0, "too_close_to_tell": 49}}, "r²SCAN+rVV10 against rev-vdW-DF2": {"on_each_member's_sign": {"agree": 16, "disagree": 0}, "on_each_pair's_order": {"agree": 71, "disagree": 0, "too_close_to_tell": 49}, "mean_difference": -0.0163, "mean_absolute_difference_as_percent_of_the_mean_size": 5.6, "mean_absolute_difference_in_changes_between_members_as_percent_of_their_mean_size": 17.6}, "optB88-vdW against rev-vdW-DF2": {"on_each_member's_sign": {"agree": 16, "disagree": 0}, "on_each_pair's_order": {"agree": 77, "disagree": 0, "too_close_to_tell": 43}, "mean_difference": 0.0462, "mean_absolute_difference_as_percent_of_the_mean_size": 3.2, "mean_absolute_difference_in_changes_between_members_as_percent_of_their_mean_size": 3.0}, "BEEF-vdW against rev-vdW-DF2": {"on_each_member's_sign": {"agree": 16, "disagree": 0}, "on_each_pair's_order": {"agree": 73, "disagree": 0, "too_close_to_tell": 47}, "mean_difference": 0.141, "mean_absolute_difference_as_percent_of_the_mean_size": 9.8, "mean_absolute_difference_in_changes_between_members_as_percent_of_their_mean_size": 7.5}}}]}